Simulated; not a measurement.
{"material": "amorphous As₃₅Ge₁₀Se₃₅.₈Te₁₉.₂", "family": "chalcogenide glasses", "design": {"Ge": 10, "As": 35, "Sb": 0, "Si": 0, "Ga": 0, "chalcogens": {"Se": 65, "Te": 35}}, "nominal_atomic_percent": {"As": 35, "Ge": 10, "Se": 35.75, "Te": 19.25}, "method": "One small cell of this glass, which a learned potential quenched from the melt. r²SCAN-D3 in the DFT code relaxed the atoms without spin, in a cell whose volume the potential had set, and HSE06 was run on the result. A gap lies between a cell's highest filled and lowest empty levels at Γ. The gap without tail states leaves about four orbitals per hundred atoms out of each band. The formation energy is from the elements' crystals, with no correction. The quench is many orders of magnitude faster than any real melt's, and the glass has no hydrogen or pores, so a deposited film may be denser or lighter. This composition may crystallise or unmix when it is really melted. In tests r²SCAN-D3 lowered the potential's resting cells by 20 to 75 meV/atom, so the potential's structures are approximate.", "check_against_measurements": "None of these values has been checked against measurements.", "atoms_in_the_cell": {"As": 28, "Ge": 8, "Se": 29, "Te": 16}, "shows_crystalline_order": false, "formation_energy_ev_per_atom": 0.008, "r2scan_gap_ev": 0.77, "r2scan_gap_without_tail_states_ev": 1.314, "hse06_gap_ev": 1.08, "hse06_gap_without_tail_states_ev": 1.738, "relaxation": {"converged": true, "steps": 16, "energy_change_ev": -2.144, "largest_force_left_ev_per_angstrom": 0.046}, "structure_from_the_learned_potential": {"cubic_cell_side_angstrom": 13.684, "positions_angstrom": {"As": [[4.295, 2.242, 1.072], [0.061, 7.51, 2.182], [7.985, 10.289, 6.343], [2.718, 7.411, 4.292], [9.287, 7.734, 1.981], [12.274, 8.958, 0.808], [11.93, 10.803, 11.934], [10.791, 7.071, 0.148], [8.627, 10.859, 11.246], [8.527, 8.496, 8.114], [3.943, 0.894, 12.61], [7.771, 6.72, 11.604], [13.012, 0.923, 2.163], [3.949, 6.756, 2.126], [8.228, 1.52, 7.535], [4.555, 9.275, 6.826], [9.776, 4.021, 9.662], [7.975, 3.36, 5.867], [2.199, 9.564, 7.579], [3.021, 8.87, 9.901], [4.814, 4.357, 12.383], [6.343, 2.382, 8.937], [8.005, 5.613, 1.606], [10.567, 1.707, 10.288], [6.469, 0.235, 6.327], [11.407, 12.187, 8.151], [6.518, 6.902, 0.047], [4.341, 9.711, 13.003]], "Ge": [[7.835, 6.946, 5.101], [1.051, 3.871, 7.31], [2.521, 12.572, 1.249], [10.508, 8.235, 6.689], [1.907, 3.021, 3.68], [0.946, 10.456, 3.949], [12.854, 6.1, 8.337], [6.865, 2.946, 12.5]], "Se": [[3.32, 2.801, 11.261], [10.265, 10.321, 5.521], [2.834, 8.088, 0.406], [2.516, 11.916, 7.443], [13.073, 8.642, 4.204], [4.63, 11.544, 0.889], [10.18, 6.52, 5.071], [11.503, 5.594, 10.226], [9.928, 12.355, 12.563], [0.603, 11.297, 1.742], [10.397, 9.277, 10.874], [4.209, 6.968, 6.149], [4.832, 0.73, 8.041], [13.569, 8.903, 12.502], [6.117, 2.145, 4.906], [6.644, 5.499, 3.611], [2.859, 10.778, 11.361], [2.828, 3.829, 5.719], [7.022, 1.176, 10.92], [9.83, 2.757, 4.406], [12.632, 4.655, 6.46], [1.727, 0.148, 13.081], [13.256, 2.582, 3.913], [1.446, 5.647, 8.857], [3.224, 9.743, 4.016], [5.269, 9.234, 9.159], [7.096, 9.09, 4.422], [12.598, 8.386, 7.791], [7.321, 6.571, 7.396]], "Te": [[2.324, 4.683, 1.64], [9.044, 4.412, 12.247], [12.5, 2.117, 12.007], [8.866, 12.265, 8.951], [12.07, 5.503, 1.784], [3.281, 0.701, 3.091], [5.752, 5.656, 10.308], [9.139, 0.405, 3.682], [13.284, 11.919, 9.985], [0.489, 12.272, 5.783], [0.847, 1.655, 8.656], [11.845, 1.259, 7.937], [11.63, 12.889, 3.679], [11.063, 1.947, 0.659], [7.674, 9.205, 0.561], [6.898, 1.853, 1.158]]}}, "structure_relaxed_by_dft": {"cubic_cell_side_angstrom": 13.684, "positions_angstrom": {"As": [[4.3, 1.953, 1.118], [0.006, 7.708, 2.102], [8.127, 10.417, 6.491], [2.608, 7.42, 4.02], [9.51, 7.987, 1.841], [12.261, 9.023, 0.504], [12.063, 10.921, 11.739], [10.852, 7.071, 0.007], [8.526, 11.088, 11.642], [8.447, 8.572, 8.23], [3.874, 0.719, 12.589], [7.462, 6.605, 11.66], [13.316, 1.148, 2.087], [3.841, 6.619, 1.934], [8.323, 1.37, 7.335], [4.508, 9.156, 6.637], [9.493, 3.611, 9.927], [8.106, 3.405, 5.912], [2.196, 9.64, 7.346], [2.814, 8.728, 9.658], [4.665, 4.183, 12.62], [6.512, 2.244, 8.817], [8.21, 5.888, 1.612], [10.929, 1.822, 10.986], [6.441, 0.284, 6.068], [11.19, 12.564, 7.952], [6.482, 7.095, 0.199], [4.312, 9.39, 12.755]], "Ge": [[8.031, 7.041, 5.117], [1.088, 3.748, 7.543], [2.522, 12.291, 1.009], [10.578, 8.266, 7.022], [2.361, 2.981, 3.898], [0.949, 10.553, 3.933], [12.642, 5.795, 8.431], [6.709, 2.734, 12.504]], "Se": [[3.203, 2.733, 11.389], [10.523, 10.456, 6.03], [2.684, 7.99, 0.239], [2.663, 11.974, 7.139], [12.945, 8.905, 4.105], [4.601, 11.266, 0.583], [10.398, 6.689, 5.232], [10.677, 5.702, 9.78], [9.488, 12.454, 13.174], [0.532, 11.201, 1.648], [10.286, 9.434, 11.168], [4.035, 6.877, 5.916], [5.032, 0.498, 8.011], [13.592, 9.088, 12.199], [6.22, 2.384, 4.819], [6.868, 5.636, 3.609], [2.984, 10.607, 11.14], [2.997, 3.654, 6.256], [7.202, 1.119, 10.833], [9.987, 3.016, 4.443], [12.854, 4.614, 6.401], [1.651, 13.575, 12.909], [13.592, 2.553, 4.013], [0.976, 5.189, 9.492], [3.198, 9.762, 3.916], [5.096, 8.572, 8.946], [7.413, 9.226, 4.502], [12.633, 8.137, 8.196], [7.312, 6.699, 7.345]], "Te": [[1.977, 4.828, 1.772], [8.812, 4.368, 12.399], [12.665, 3.208, 12.322], [8.912, 12.371, 9.187], [12.032, 5.666, 1.918], [3.307, 0.294, 2.867], [5.328, 5.642, 10.551], [9.493, 0.708, 3.483], [13.115, 11.585, 9.359], [0.606, 12.55, 5.608], [0.785, 1.315, 8.474], [11.743, 1.663, 8.441], [11.853, 12.966, 3.287], [11.213, 2.193, 0.792], [7.697, 9.398, 0.469], [6.873, 1.334, 0.985]]}}, "run_times": ["a learned potential's quench at 0.5 K/ps in LAMMPS, 4 melts to a run, 4 runs (400 atoms): 6,043 to 6,833 s each on 4 vCPUs (AMD EPYC).", "a learned potential's quench of 6 small cells in LAMMPS (79 atoms): 244 s on 4 vCPUs (AMD EPYC).", "r²SCAN-D3 relaxation, 6 runs (79 to 81 atoms): 214 to 385 s each on 16 vCPUs (AMD EPYC).", "r²SCAN-D3 single point, 6 runs (79 to 81 atoms): 9 to 22 s each on 16 vCPUs (AMD EPYC, Intel Xeon).", "HSE06 single point, 6 runs (79 to 81 atoms): 31 to 96 s each on 16 vCPUs (AMD EPYC, Intel Xeon)."]}